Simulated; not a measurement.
{"reaction": "CuI + N2H4 → Cu(NH2NH) + HI", "what": "Protolysis in the gas: the NH2NH of N2H4 takes the place of I on Cu, and that leaves with its H.", "about": "One reaction of two uncharged molecules in the gas. The first is a precursor for atomic layer or chemical vapour deposition, a fragment of one or the product of its earlier exchanges, and the other a co-reactant, etchant, by-product or radical that it may meet. Such reactions run where doses overlap, and are only analogues of those on a surface. The reaction was listed by rule, so the same pair may react faster in another way, and its molecules may never have been made. Each is taken as a monomer, though some, such as BH3 and many of Al's, dimerise. Formulas show which atoms are joined, and no multiple bonds.", "method": {"program": "PySCF 2.15.1, in Gaussian basis sets with density fitting. Elements beyond Kr have scalar-relativistic core potentials, and lighter ones no relativity.", "search": "The learned potential OrbMol-v2 searched each molecule's shapes, conformers and spins. It sought the path from random guesses with the bonds half made, and by drawing the free molecules together, and followed each saddle down on both sides. Isomers of one complex are taken to interconvert freely.", "structures": "The lowest few forms of each molecule and the lowest path's saddles were relaxed in ωB97X-D3(BJ), in def2-TZVP with def2-SVP on C and H. So were that path's intermediates, and the reactants' complex and the deepest one where the potential binds them by over 34 kJ/mol, in one whole spin. That functional also gave the harmonic vibrations (by finite differences), the dipoles, the Mayer bond orders and the Hirshfeld charges, whose free atoms are spherical, spin-restricted Hartree–Fock ones.", "energies": "Single points on those structures in def2-TZVPD, with no counterpoise correction. ωB97M-V is the main method, and each molecule has the spin that is lowest in it. Open shells are unrestricted, and so is a singlet saddle, pair's complex or molecule with a partly filled d shell, where ωB97X-D3(BJ) finds that lower. Those states were tested for stability only in that functional, from which the others start. The d⁰ molecules of Cr, Ru and Os were tested too, unless a doubt says otherwise, but are taken as open shells only where all four functionals prefer that by 8 kJ/mol or more, since exact exchange favours it. Other singlet molecules are restricted and untested. r²SCAN has no exact exchange, and usually puts barriers too low. Spin–orbit coupling is left out, but for the levels of free O, OH and halogen atoms, which are from separate first-order PBE0 runs in our DFT code.", "CCSD(T)": "On restricted Hartree–Fock orbitals with a frozen core, in def2-TZVPP, plus MP2's change on going to def2-QZVPP. It isn't extrapolated to a complete basis. Transition metals' outer s and p shells, and the d shells of Ga to Br and In to I, are correlated in these valence bases with no counterpoise correction, which overbinds their saddles and complexes (by up to 26 kJ/mol, or 39%, in a few tests in MP2).", "thermal_terms": "Ideal gases at 1 bar, of rigid rotors with unscaled harmonic vibrations, each in one conformer. The entropy of modes under about 100 cm⁻¹ is damped by Grimme's formula. All the methods share these terms.", "rates": "Transition-state theory from the free reactants over each saddle, with Eckart's tunnelling. That is in series with their meeting, as hard spheres 5 Å across, and with the products' parting, by detailed balance with such a meeting (or for a single product, with its falling apart at kT/h). They're forward rates, in the limit of high pressure, with any complex in a steady state. An error of 10 kJ/mol changes one eightfold at 300 °C. The shared entropies' error can be tenfold too, and isn't in the spread."}, "known_errors": ["Against measurements on small molecules, ωB97M-V missed three of our five marks. Its reaction enthalpies are off by 7 kJ/mol on average (8%) in 27 cases with no transition metal, which passed, and by 20 (24%) in 14 with one, which missed. Its 16 rates of abstraction are off threefold on average, which passed. Its 12 other rates are off twentyfold, and their changes between like cases by 106%, which missed. The worst are its only two of transition metals: Ti(NMe2)4 with NH3 is ten million times too slow, for no known reason, and Fe(CO)4 with H2, which changes spin, 20,000 times too fast. Its 20 activation energies are off by 7 kJ/mol (42%), which missed. In that order CCSD(T), which lacks that Ti case, is off by 6%, 16%, elevenfold, eightfold and 21%. Four more cases have no calculated rate. Nearly all the rates are of silanes and germanes, and none is of Mo, W, Ru, Rh or Ir, nor of an exchange between centres, a silylation, an addition to an oxo or a transfer of O.", "In 47 random cases with a rate, most of them small, a separate search from other random starts gave one over ten times higher in 1 (2%), by 300,000 times, and over ten times lower in 2.", "DFT refines only the potential's lowest saddle for a stage, unless that fails. "], "molecules": {"CuI": {"spin": "singlet", "reacting_bonds": ["Cu–I 2.37 Å, order 1.04"], "charges_e": ["Cu +0.36"], "dipole_D": 5.15, "symmetry_number": 1}, "N2H4": {"spin": "singlet", "reacting_bonds": ["H–N 1.02 Å, order 0.99"], "dipole_D": 2.04, "symmetry_number": 2}, "Cu(NH2NH)": {"spin": "singlet", "reacting_bonds": ["Cu–N 1.84 Å, order 1.01; summed over that group's 2 donor atoms, 1.08"], "charges_e": ["Cu +0.32"], "dipole_D": 4.08, "symmetry_number": 1}, "HI": {"spin": "singlet", "reacting_bonds": ["H–I 1.61 Å, order 0.99"], "dipole_D": 0.51, "symmetry_number": 1}}, "reaction_enthalpy_at_298_K_kJ_mol": {"ωB97M-V": 189.1, "PW6B95-D3(BJ)": 185.9, "PBE0-D3(BJ)": 184.4, "r²SCAN-D4": 157.4, "CCSD(T)": 181.5, "range": "31.7 kJ/mol, 18% of their mean size", "signs": "agree"}, "of_which_zero_point_kJ_mol": -17.1, "reaction_entropy_at_298_K_J_mol_K": 4.8, "ωB97M-V_reaction_free_energy_at_1_bar_kJ_mol": {"100 °C": 187.3, "200 °C": 186.5, "300 °C": 185.5, "400 °C": 184.4}, "paths": [{"whole_spin": "singlet", "tries": 64, "path": "The lowest found. A lower one may exist.", "stages": [{"no_barrier": "On the potential the free products can fall together into the reactants' complex with no barrier. ωB97X-D3(BJ) single points at 23 places on that approach, from +1 to -385 kJ/mol over those molecules in their lowest spins, show none over 4 kJ/mol, though one between two of them wouldn't show, and that functional and basis tend to bind more than ωB97M-V does."}], "lowest_complexes_found": [{"what": "the reactants' complex", "enthalpy_over_the_free_reactants_at_298_K_kJ_mol": {"ωB97M-V": -144.1, "PW6B95-D3(BJ)": -138.6, "PBE0-D3(BJ)": -147.0, "r²SCAN-D4": -166.4, "range": "27.8 kJ/mol, 19% of their mean size", "signs": "agree"}, "entropy_at_298_K_J_mol_K": -135.6, "parting": ["Cu–I 2.38 Å, order 1.03", "H–N 1.01 Å, order 0.99"], "forming": ["Cu–N 1.98 Å, order 0.51", "H–I 4.74 Å, order 0.00"], "charge_on_the_first_reactants_atoms_e": -0.22}]}], "rates": {"no_saddle": "The methods enter only by the reaction's free energy, so their agreement says nothing of the rate's error.", "°C": [100, 200, 300, 400], "log10_rate_constant_cm3_per_molecule_and_s": {"ωB97M-V": [-35.7, -30.1, -26.3, -23.7], "PW6B95-D3(BJ)": [-35.3, -29.7, -26.0, -23.5], "PBE0-D3(BJ)": [-35.1, -29.5, -25.9, -23.3], "r²SCAN-D4": [-31.3, -26.6, -23.4, -21.2], "CCSD(T)": [-34.7, -29.2, -25.6, -23.1], "range": [4.4, 3.5, 2.9, 2.5]}, "ωB97M-V_log10_chance_per_collision": [-26.4, -20.7, -17.1, -14.5], "ωB97M-V_limited_at_300_°C_by": "the products' parting, so this is only a ceiling, and the need to line up can make the real rate far lower"}, "doubts": ["Some of these results are doubtful; see the notes after them."], "notes_on_the_results": {"doubts": ["At 100 °C and 1 bar a complex's free energy in ωB97M-V is 93 kJ/mol under both the free reactants' and the products'. So once collisions have cooled it the pair can be held there, and the products may come far more slowly than this rate, which counts only free reactants."]}, "run_times": ["search over shapes, conformers and spins, with the learned potential OrbMol-v2, 4 runs (2 to 6 atoms): 7 to 40 s each on 4 vCPUs (AMD EPYC, Intel Xeon).", "ωB97X-D3(BJ) relaxations and vibrations, and single points in four functionals, in PySCF, 2 runs (2 to 6 atoms): 67 to 280 s each on 16 vCPUs (AMD EPYC).", "ωB97X-D3(BJ) relaxations and vibrations, and single points in four functionals, in PySCF, 2 runs (2 to 6 atoms): 11 to 35 s each on 4 vCPUs (AMD EPYC).", "search for a reaction's path, with the learned potential OrbMol-v2 (8 atoms): 177 s on 16 vCPUs (AMD EPYC).", "ωB97X-D3(BJ) single points along a path, in PySCF (8 atoms): 205 s on 8 vCPUs (AMD EPYC).", "ωB97X-D3(BJ) relaxation of a complex, its vibrations, and single points in four functionals, in PySCF (8 atoms): 506 s on 8 vCPUs (AMD EPYC).", "CCSD(T) in a triple-zeta basis, and MP2 in that and a quadruple-zeta one, in PySCF, 3 runs (2 to 6 atoms): 5 to 81 s each on 4 vCPUs (AMD EPYC).", "CCSD(T) in a triple-zeta basis, and MP2 in that and a quadruple-zeta one, in PySCF (6 atoms): 180 s on 8 vCPUs (AMD EPYC)."]}